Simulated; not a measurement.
{"series": "The 180° wall on (31-40), an IDB* with a kink every 3½ cells, whose step moves those kinks, in bulk CuI that is strained across its polar axis", "what_changes": "the biaxial strain", "about": "These values are gathered from the members' own records, and the series may have further members that aren't given here. A pair of members is compared in the methods that have both. The methods disagree on it if two put it in opposite orders, each by more than any stated margin, and it's otherwise too close to tell if one is within that margin. Signs are counted likewise. A percentage is null where the mean size is within the margin. Agreement between methods doesn't show that they're right.", "quantities": [{"quantity": "the wall's energy, in mJ/m²", "methods_and_checks": ["Plane-wave PAW DFT at 0 K in the DFT code. r²SCAN+rVV10, r²SCAN and PBEsol each have their own structures, and the LDA and HSE06 are single points on the first's, scaled to their own lattices. No directly measured wall energy was found to check these against."], "members": [{"member": "−3%", "note": "The values are those of the plain join, though the search found a lower structure in at least one functional.", "r²SCAN+rVV10": 10.9, "r²SCAN": 20.2, "PBEsol": 13.1, "LDA": 14.3, "HSE06": 67.9}, {"member": "0%", "note": "The values are those of the plain join, though the search found a lower structure in at least one functional.", "r²SCAN+rVV10": 29.1, "r²SCAN": 35.9, "PBEsol": 33.5, "LDA": 39.0, "HSE06": 76.7}, {"member": "+3%", "r²SCAN+rVV10": 40.0, "r²SCAN": 43.9, "PBEsol": 44.5, "LDA": 53.8, "HSE06": 78.5}], "agreement": {"margin": 2.0, "all methods": {"on_each_member's_sign": {"agree": 3, "disagree": 0}, "on_each_pair's_order": {"agree": 2, "disagree": 0, "too_close_to_tell": 1}}, "r²SCAN against r²SCAN+rVV10": {"on_each_member's_sign": {"agree": 3, "disagree": 0}, "on_each_pair's_order": {"agree": 3, "disagree": 0}, "mean_difference": 6.67, "mean_absolute_difference_as_percent_of_the_mean_size": 25.0, "mean_absolute_difference_in_changes_between_members_as_percent_of_their_mean_size": 18.6}, "PBEsol against r²SCAN+rVV10": {"on_each_member's_sign": {"agree": 3, "disagree": 0}, "on_each_pair's_order": {"agree": 3, "disagree": 0}, "mean_difference": 3.7, "mean_absolute_difference_as_percent_of_the_mean_size": 13.9, "mean_absolute_difference_in_changes_between_members_as_percent_of_their_mean_size": 7.9}, "LDA against r²SCAN+rVV10": {"on_each_member's_sign": {"agree": 3, "disagree": 0}, "on_each_pair's_order": {"agree": 3, "disagree": 0}, "mean_difference": 9.03, "mean_absolute_difference_as_percent_of_the_mean_size": 33.9, "mean_absolute_difference_in_changes_between_members_as_percent_of_their_mean_size": 35.7}, "HSE06 against r²SCAN+rVV10": {"on_each_member's_sign": {"agree": 3, "disagree": 0}, "on_each_pair's_order": {"agree": 2, "disagree": 0, "too_close_to_tell": 1}, "mean_difference": 47.7, "mean_absolute_difference_as_percent_of_the_mean_size": 178.9, "mean_absolute_difference_in_changes_between_members_as_percent_of_their_mean_size": 63.6}}}, {"quantity": "the barrier to one step of the whole wall, in mJ/m²", "methods_and_checks": ["Plane-wave PAW DFT at 0 K in the DFT code. r²SCAN+rVV10, r²SCAN and PBEsol each have their own structures, and the LDA and HSE06 are single points on the first's, scaled to their own lattices. These barriers are for a periodic cell, and none has been checked against a measurement. In AlN eight defects' effects on one changed by 100% of their mean size, on average, in a cell of twice the area."], "members": [{"member": "−3%", "note": "The values are those of the plain join, though the search found a lower structure in at least one functional. In r²SCAN+rVV10: The band passes a form that lies at least 90 meV below both its ends (22% of its height), which the values leave out. In r²SCAN: The band passes a form that lies at least 69 meV below both its ends (19% of its height), which the values leave out. In PBEsol: The band passes a form that lies at least 105 meV below both its ends (24% of its height), which the values leave out. A barrier is its band's top over that join, and the images can step over a well. ", "r²SCAN+rVV10": 48.8, "r²SCAN": 43.3, "PBEsol": 52.1, "LDA": 61.8, "HSE06": 29.9}, {"member": "0%", "note": "The values are those of the plain join, though the search found a lower structure in at least one functional. In r²SCAN+rVV10: The band passes a form that lies at least 48 meV below both its ends (16% of its height), which the values leave out. In PBEsol: The band passes a form that lies at least 48 meV below both its ends (15% of its height), which the values leave out. A barrier is its band's top over that join, and the images can step over a well. ", "r²SCAN+rVV10": 37.2, "r²SCAN": 32.2, "PBEsol": 40.4, "LDA": 48.1, "HSE06": 20.0}, {"member": "+3%", "r²SCAN+rVV10": 27.4, "r²SCAN": 23.4, "PBEsol": 30.1, "LDA": 35.6, "HSE06": 11.1}], "agreement": {"margin": 2.0, "all methods": {"on_each_member's_sign": {"agree": 3, "disagree": 0}, "on_each_pair's_order": {"agree": 3, "disagree": 0}}, "r²SCAN against r²SCAN+rVV10": {"on_each_member's_sign": {"agree": 3, "disagree": 0}, "on_each_pair's_order": {"agree": 3, "disagree": 0}, "mean_difference": -4.83, "mean_absolute_difference_as_percent_of_the_mean_size": 12.8, "mean_absolute_difference_in_changes_between_members_as_percent_of_their_mean_size": 7.0}, "PBEsol against r²SCAN+rVV10": {"on_each_member's_sign": {"agree": 3, "disagree": 0}, "on_each_pair's_order": {"agree": 3, "disagree": 0}, "mean_difference": 3.07, "mean_absolute_difference_as_percent_of_the_mean_size": 8.1, "mean_absolute_difference_in_changes_between_members_as_percent_of_their_mean_size": 2.8}, "LDA against r²SCAN+rVV10": {"on_each_member's_sign": {"agree": 3, "disagree": 0}, "on_each_pair's_order": {"agree": 3, "disagree": 0}, "mean_difference": 10.7, "mean_absolute_difference_as_percent_of_the_mean_size": 28.3, "mean_absolute_difference_in_changes_between_members_as_percent_of_their_mean_size": 22.4}, "HSE06 against r²SCAN+rVV10": {"on_each_member's_sign": {"agree": 3, "disagree": 0}, "on_each_pair's_order": {"agree": 3, "disagree": 0}, "mean_difference": -17.5, "mean_absolute_difference_as_percent_of_the_mean_size": 46.2, "mean_absolute_difference_in_changes_between_members_as_percent_of_their_mean_size": 12.1}}}]}